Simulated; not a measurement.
{"property": "nucleation of a metal on a surface: a small cluster, flat against heaped", "metal": "Sn", "atoms": 3, "substrate": "bare TiN(100)", "series": ["Sn clusters on bare TiN(100), by the number of atoms", "Clusters of 3 atoms on bare TiN(100), by the metal", "Clusters of 3 Sn atoms, by the substrate"], "slab": "The slab was cut from the bulk crystal, with 4 atomic layers. The lowest 2 are held at the bulk's places. Its cell has 104 atoms. ", "method": "Plane-wave PAW DFT, with a dipole correction, a 3×3 k-mesh and 0.15 eV of Gaussian smearing, from which the energies are extrapolated to none. r²SCAN+rVV10 (cutoff 510 eV) chose the structures. RPBE (510 eV) and PBEsol (510 eV) relaxed those again wherever they give a value, with no wider search. All are on r²SCAN+rVV10's lattice. In the DFT code each final energy had a search for lower electronic states with collinear spins, which doesn't try every magnetic order. There is no spin–orbit, zero-point or thermal term, and no vibrations were calculated. The free atom is in each method's lowest state, which needn't be the real atom's.", "search": "The learned potentials PET-MAD-S v1.6.0 and PET-OMat-S v1.0.0 (with D3) and a third one relaxed 370 random, grown and altered starts, and any that split or came within 4.3 Å of its periodic image was dropped. r²SCAN+rVV10 at 450 eV on a 2×2 k-mesh shifted off Γ began to relax 12 of their low structures, and went on with 5, of which 3 had the full settings. A potential also chose some of the relaxations' steps, but every structure here ends on DFT's own forces (at most 0.06 eV/Å, or 0.08 in the other relaxed methods).", "definitions": "A cluster is heaped if an atom sits on top of others, or stands over 1.2 Å above one and clearly further from the slab, so an upright one counts. Any other is called flat, and can be tilted, puckered or even three-dimensional. Either may be a saddle. One under which a bond of the slab has parted counts apart, as reacted. Reactions, alloying and defects weren't searched for. But for their difference, the energies are of the lower of flat and heaped, and a positive binding is a gain.", "known_errors": "This method missed our own marks against measurements. In r²SCAN+rVV10, dimers' binding on metals had a median error of 47% (0.09 eV; always guessing the measured median gives 34%), too strong in 6 of 14, with the right sign in 10 of 11 changes over 0.1 eV. Lone atoms' binding, nearly all on metals, had a median error of 26% (0.53 eV; always guessing the measured median gives 15%), too strong in 21 of 26, with the right sign in 48 of 62 changes over 0.1 eV. Whether the flat cluster of six is the lower gave the observed wetting in 50 of 59 pairs, and wrongly said 'wets' in 9 and 'does not wet' in 0, while guessing that metals alone are wetted gets 50. No nitride, silica or passivated face was among these. A search of twice the effort from another seed, on 25 random pairs of this sort, ended over 0.1 eV lower for 8 of 129 structures and as much higher for 1 (by at most 1.2 eV, or 11% of that one's binding against free atoms). It found 6 forms that the first hadn't, and missed 3. With a denser mesh (and a metal one layer thicker) or a wider sheet, the binding per atom of 12 clusters of four against free atoms moved by at most 0.09 eV (2%). Heaped less flat moved by at most 0.11 eV (10% of its mean size), but for one case whose new search missed the lowest heap, by 2.0 eV.", "doubts": ["Some of these results are doubtful; see the notes after them."], "energies_eV": {"binding per atom, against lone adatoms": {"r²SCAN+rVV10": 0.19, "RPBE": 0.34, "PBEsol": 0.26}, "binding of the last atom, against a lone adatom": {"r²SCAN+rVV10": 0.18, "RPBE": 0.51, "PBEsol": 0.2}, "binding per atom, against free atoms": {"r²SCAN+rVV10": 3.2, "RPBE": 2.44, "PBEsol": 3.26}}, "agreement_on_the_sign": {"binding per atom, against lone adatoms": "all 3 methods agree"}, "forms_not_found": {"heaped": "Of the heaped structures that r²SCAN+rVV10 followed, 3 became flat and 1 fell apart."}, "structures_in_r²SCAN+rVV10": {"surface_cell_ang": [[10.77, 0.0], [0.0, 10.77]], "flat": {"shape": "planar", "raised_atoms": 0, "distances_between_neighbours_ang": [2.89, 2.89, 3.07], "each_atom's_nearest_in_the_slab_ang": ["Ti 2.97", "N 2.36", "N 2.37"], "heights_over_the_clean_slab's_highest_atom_but_H_ang": [2.93, 2.29, 2.29], "largest_move_of_a_slab_atom_but_H_ang": 0.18, "bader_charge_e": -0.37, "atoms'_Hirshfeld_moments_muB": [0.0, 0.0, 0.0], "moment_of_the_cell_muB": 0.0, "work_function_eV": 3.96, "binding_within_the_cluster_lifted_off_and_frozen_eV": 5.52, "binding_of_that_frozen_cluster_to_the_slab_eV": 4.09, "distance_to_its_periodic_image_ang": 8.0, "atoms_from_its_middle_ang": ["Sn 1.31 -0.88 0.43", "Sn 0.20 1.71 -0.22", "Sn -1.51 -0.84 -0.21"], "nearest_slab_atoms_ang": ["N 0.35 1.55 -2.57", "N -1.30 -0.93 -2.57", "Ti 0.78 -0.53 -2.48", "Ti -0.07 3.67 -2.60", "Ti -3.41 -1.34 -2.60", "Ti -1.78 1.19 -2.58", "Ti 2.46 1.97 -2.63", "Ti -0.89 -3.04 -2.63"]}}, "lone_adatom": {"binding_against_the_free_atom_eV": {"r²SCAN+rVV10": 3.01, "RPBE": 2.1, "PBEsol": 3.0}, "in_r²SCAN+rVV10": {"each_atom's_nearest_in_the_slab_ang": ["N 2.18"], "heights_over_the_clean_slab's_highest_atom_but_H_ang": [2.06], "largest_move_of_a_slab_atom_but_H_ang": 0.12, "bader_charge_e": -0.22, "atoms'_Hirshfeld_moments_muB": [0.0], "moment_of_the_cell_muB": 0.0, "work_function_eV": 3.44}}, "free_atom's_unpaired_electrons": {"r²SCAN+rVV10": 2.0, "RPBE": 2.0, "PBEsol": 2.0}, "clean_slab_in_r²SCAN+rVV10": {"work_function_eV": 2.77}, "other_runs": "Those of the lone adatom, the clean slab and the other references are in this pair's record of two atoms, and each smaller cluster's in its own.", "notes_on_the_results": {"doubts": ["The program questioned the state or energy of the free atom in PBEsol (fractionally_occupied_shell)."]}, "run_times": ["relaxations with a learned potential, and not DFT, 3 runs (107 atoms): 1 to 7 s each on one shared H100.", "search for a cluster's structures on the learned potential PET-MAD-S v1.6.0 (107 atoms): 266 s on 8 vCPUs (Intel Xeon).", "search for a cluster's structures on the learned potential PET-OMat-S v1.0.0 (107 atoms): 278 s on 8 vCPUs (Intel Xeon).", "r²SCAN+rVV10 points of a first look at a cluster, in the DFT code, 4 runs (107 atoms): 127 to 187 s each on 8 vCPUs (AMD EPYC 9755).", "r²SCAN+rVV10 points of a first look at a cluster (first steps chosen on PET-OMat-S v1.0.0, corrected to them), in the DFT code, 6 runs (107 atoms): 131 to 241 s each on 8 vCPUs (AMD EPYC 9755).", "r²SCAN+rVV10 points of a first look at a cluster (first steps chosen on PET-MAD-S v1.6.0, corrected to them), in the DFT code, 2 runs (107 atoms): 182 to 200 s each on 8 vCPUs (AMD EPYC 9755).", "r²SCAN+rVV10 points that relax a cluster (first steps chosen on PET-OMat-S v1.0.0, corrected to them), in the DFT code (107 atoms): 259 s on 8 vCPUs (AMD EPYC 9755).", "r²SCAN+rVV10 points that relax a cluster, with the search for lower states (first steps chosen on PET-MAD-S v1.6.0, corrected to them), in the DFT code (107 atoms): 704 s on 32 vCPUs (AMD EPYC 9755).", "r²SCAN+rVV10 points that relax a cluster, with the search for lower states (first steps chosen on PET-OMat-S v1.0.0, corrected to them), in the DFT code (107 atoms): 615 s on 32 vCPUs (Intel Xeon).", "r²SCAN+rVV10 points that relax a cluster, with the search for lower states, in the DFT code (107 atoms): 1,631 s on 32 vCPUs (AMD EPYC 9755).", "RPBE points that relax a cluster, with the search for lower states (first steps chosen on PET-OMat-S v1.0.0, corrected to them), in the DFT code (107 atoms): 762 s on 32 vCPUs (Intel Xeon).", "PBEsol points that relax a cluster, with the search for lower states (first steps chosen on PET-OMat-S v1.0.0, corrected to them), in the DFT code (107 atoms): 442 s on 32 vCPUs (Intel Xeon).", "r²SCAN+rVV10 single points of a cluster lifted off its slab, with the search for lower states, in the DFT code (3 atoms): 145 s on 8 vCPUs (AMD EPYC 9755)."]}